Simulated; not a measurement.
{"formula": "RbRu2(P2O7)2", "space_group": "P-1", "property": "magnetic ordering temperature, exchange couplings and magnons", "method": {"name": "r²SCAN fit to collinear orders' energies, with a classical Monte Carlo", "program": "The DFT code and UppASD 6.0.2", "known_error": "On insulators in our tests, it came within a quarter of the measured ordering temperature for 8 of 17, and was mostly too high."}, "notes": ["These values belong to the calculated collinear order, which may well not be the real one, and another order would have others.", "The couplings are from the energies of collinear orders, with the relaxed crystal held. 26 runs were made, in cells of up to 42 atoms. The k-meshes have 36 to 72 points.", "The magnons are from linear spin-wave theory without anisotropy.", "The Curie–Weiss temperature is much rougher than an ordering temperature, and can have the wrong sign where couplings compete.", "A coupling's neighbours are the number of such pairs that an atom of its first site has, on average.", "An element's sites are numbered as they come in the structure.", "The remaining notes are on the crystal's structure and ground state.", "r²SCAN can choose the wrong magnetic order, or give one to a crystal that really has none."], "caution": "Some of these results are doubtful; see the notes after them.", "values": {"neel_temperature_K": 32, "mean_field_temperature_K": 57, "curie_weiss_temperature_K": 10, "model_keeps_the_order": true, "magnon_bandwidth_meV": 32, "fastest_magnon_speed_km_per_s": 6.7, "slowest_magnon_speed_km_per_s": 1.1, "mean_spins_with_what_they_induce_μB": {"Ru1": 1.2, "Ru2": 1.8}, "chief_couplings": [{"pair": "Ru2–Ru2", "distance_Å": 4.82, "neighbours": 2, "spins": "opposed", "J_meV": -3.84}, {"pair": "Ru1–Ru2", "distance_Å": 5.34, "neighbours": 2, "spins": "opposed", "J_meV": -1.58}, {"pair": "Ru1–Ru2", "distance_Å": 5.59, "neighbours": 2, "spins": "parallel", "J_meV": 4.81}, {"pair": "Ru1–Ru2", "distance_Å": 6.24, "neighbours": 2, "spins": "opposed", "J_meV": 1.24}]}, "structure": {"cell": {"a": 4.816, "b": 7.274, "c": 7.887, "alpha": 91.08, "beta": 92.51, "gamma": 105.62}, "sites": [["Rb", "1a", 0, 0, 0], ["Ru", "1b", 0, 0, 0.5], ["Ru", "1e", 0.5, 0.5, 0], ["P", "2i", 0.0281, 0.6189, 0.752], ["P", "2i", 0.3815, 0.7541, 0.311], ["O", "2i", 0.0965, 0.8047, 0.6633], ["O", "2i", 0.1198, 0.3668, 0.0817], ["O", "2i", 0.1879, 0.5471, 0.3618], ["O", "2i", 0.1958, 0.8939, 0.3145], ["O", "2i", 0.3057, 0.5599, 0.7899], ["O", "2i", 0.3665, 0.2035, 0.5607], ["O", "2i", 0.4655, 0.7386, 0.1253]], "relaxed_in": "r²SCAN", "starting_structure": "a guess, made by putting other elements into another crystal's structure, and relaxing or resizing it with learned potentials"}, "ground_state": {"method": "r²SCAN", "program": "dft", "energy_above_hull_meV_per_atom": 0, "magnetic_order": "antiferromagnetic"}, "notes_on_the_results": {"notes": ["They are fitted to E = −Σ J e·e over pairs of unit vectors, so a positive J favours parallel spins. There are 7 couplings, out to 7.3 Å, which take in those of longer bonds. Of the couplings, 3 are too small to tell from none, and taken as none. The fit has no separate term for one bond within that reach, at 7.27 Å, so its coupling is either missing or taken in by others. The fit misses the energies by 0.74 meV per spin, where those energies span 17 meV per spin. So large a misfit could hide weak couplings that matter, so the results are rough.", "All of one atom's couplings add up to: Ru1 +10.3, Ru2 +18.0 meV. In such a sum each counts as positive where it favours this order. In the model, parallel spins lie 4.5 meV per spin above this order, with the structure held.", "In the model this order is stable against every small turn, so no spiral, canting or other order lies lower.", "With the same couplings, quantum spins that all had one S would have mean-field and Curie–Weiss temperatures (S + 1)/S times as large as these classical ones. But the model's moments differ in size, and if the real spins do too, no such factor holds.", "The remaining notes are on the crystal's structure and ground state.", "Without a U, the gap in r²SCAN of a compound with moments on an open d shell can be several times too narrow.", "The ground state leaves out spin–orbit coupling, which is strong on Ru, and can change or remove the moments, and with them the order and any gap."]}, "run_times": {"this_property": ["r²SCAN single point, 26 runs (spin-polarised): from 20 s (21 atoms, 72 k-points) to 76 s (42 atoms, 45 k-points) on 16 vCPUs, summing to 18 min.", "UppASD, classical Heisenberg Monte Carlo temperature scan with the model's ground state and spin waves (4 spins and 14 couplings per cell, supercells of some thousands of spins): 16 s on 16 vCPUs (Intel Xeon).", "Together these used 4.9 vCPU-hours."]}}